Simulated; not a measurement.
{"formula": "Ce2O(CN2)2", "space_group": "C2/c", "property": "magnetic ground state among collinear orders", "method": {"name": "r²SCAN", "program": "dft", "known_error": "On compounds of Ce, Yb and the actinides in our tests, it told rightly whether a magnet has a net moment or is an antiferromagnet in 29 of 41, and gave moments to 30 of 43 that have no magnetic order. Its competing phases and elements may have used any of our builds. Put on one zero, their energies agreed within 0.13 meV per atom in nine of ten, but about one magnetic run in fifty ended in another state."}, "notes": ["The moments are spins alone, and a site's is that within a sphere whose radius is about 0.4 of its atom's shortest bond.", "r²SCAN leaves the 4f electron of trivalent Ce at the Fermi level, which can make an insulator a metal. A partly filled 4f shell has several states in r²SCAN, and a calculation can end in one that is up to 0.1 eV per atom above the lowest.", "The moment on Ce is the spin alone, without the orbital moment, which opposes the spin and is usually larger."], "caution": "Some of these results are doubtful; see the notes after them.", "values": {"magnetic_order": "ferromagnetic", "kind_of_order_is_decided_in_this_method": false, "net_moment_μB_per_formula_unit": 2.0, "magnetisation_T": 0.19, "site_moments_μB": {"Ce": 0.94}}, "structure": {"cell": {"a": 13.441, "b": 6.169, "c": 6.06, "beta": 104.9}, "sites": [["Ce", "8f", 0.1004, 0.2144, 0.0747], ["C", "8f", 0.1529, 0.274, 0.6106], ["O", "4e", 0, 0.97, 0.25], ["N", "8f", 0.0925, 0.3835, 0.4662], ["N", "8f", 0.2086, 0.1572, 0.754]], "relaxed_in": "r²SCAN", "starting_structure": "a guess, made by putting other elements into another crystal's structure, and relaxing or resizing it with learned potentials"}, "ground_state": {"method": "r²SCAN", "program": "dft", "energy_above_hull_meV_per_atom": 7}, "notes_on_the_results": {"notes": ["The lowest orders that were compared lie within 1 meV per magnetic atom of each other, so in this method the crystal would order only below about 10 K, if at all, unless other pairs of spins couple more strongly.", "The magnetic order is undecided, since the lowest states are too close to rank with confidence. One of them has a net moment of 1.0 μB per formula unit, and the values are for another.", "This is the lowest state found from 11 collinear starts. The gap depends on the order: in r²SCAN and on the same k-points, another state, with a net moment of 1.0 μB per formula unit, has a gap that is 0.06 eV wider.", "Beside the open 4f shell of trivalent Ce, the gap in r²SCAN usually opens at the 4f levels, and one of this size was typically a third of HSE06's in our tests."]}}